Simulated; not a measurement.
{"material": "P4/mbm YB₄(001) on I4/mmm Ba₂HfS₄(001)", "family": "metals on semiconductors and insulators", "design": {"substrate": "Ba2HfS4", "film": "YB4", "fit": 1}, "method": "One abrupt interface between two stoichiometric slabs in vacuum, at 0 K, with the film strained to the substrate. Indices are on the axes of each space group's standard setting. Each crystal was relaxed beforehand in r²SCAN+rVV10 in VASP. The learned potential PET-MAD ranked its faces and endings, and with D3 chose the arrangement, and but for magnetic metals and some other magnets set the film's thinning and inner displacements and each slab's far face, which DFT holds as they are. r²SCAN+rVV10 in our DFT code (PAW, 480 eV, dipole correction) relaxed up to 6 Å on each side of the interface, and the same atoms of each slab alone, for up to three pairs of endings. The values are those of the pair with the highest work of separation less the cost of its two cuts, which is the potential's less what the bare slabs gain in DFT. Band edges are those of the unstrained bulk crystals in HSE06, plus any spin–orbit shift from r²SCAN in VASP, lined up by the atoms' potentials in each slab's middle, and followed to the interface along any field there.", "check_against_measurements": {"summary": "The barriers were compared with published measurements on 249 pairs, whatever face was measured and with a pair's two barriers related by its measured gap, and were 0.45 eV off for electrons and 0.53 for holes (root mean square), with the largest misses on wide gaps. Their differences between two substrates under one metal beat predicting none, though for electrons only narrowly without the gaps of over 5 eV, but those between two metals on one substrate didn't: they were 0.44 eV off against 0.38, though 70% of those measured at 0.2 eV or more had the right sign. The works were compared with those of 62 pairs, mostly from liquid drops on ceramics or glass and then raised by 28% (the median by which the solid metals' calculated surface energies exceed their liquids' measured surface tensions), and were 0.76 J/m² too high on average, most of all on nitrides, SiC and diamond, and their differences were worse than predicting none (1.04 against 0.54 J/m²). The dipole is unchecked. Where two metals' barriers were calculated to differ by 0.65 eV or more, the measured difference was typically a third of that, so a ranking of metals is the calculation's, and may not hold in real contacts. The 25 electron barriers that were calculated at 0.6 eV or less, with 1.5 eV or more for holes, were 0.5 eV too low on average. About a fifth of the library was added after this comparison: most of its magnets, ordered alloys and semimetals, every crystal of over 24 atoms, and those with Pr, Nd or a noble gas. Eleven electron barriers with those metals, seven of them Cr's, were then 0.77 eV off, or 0.43 without Cr on BN, which was 2.2 eV too low. Three more were stopped unfinished.", "properties": {"electron barrier": {"bar": "missed, with an error in a change of substrate of 0.63 eV, against a bar of 0.40 and 1.31 for predicting no change", "least_change_taken_as_resolved": "0.65 eV"}, "hole barrier": {"bar": "missed, with an error in a change of substrate of 0.80 eV, against a bar of 0.40 and 1.71 for predicting no change", "least_change_taken_as_resolved": "0.8 eV"}}, "failed": {"a barrier's change between two metals on one substrate": "an error of 0.44 eV, against a bar of 0.40 and 0.38 for predicting no change", "work of separation": "an error in a change of 1.04 J/m², against a bar of 0.45 and 0.54 for predicting no change"}}, "known_limit": "Against measurements of liquid metals on crystals with a gap, this method's works of separation did worse than predicting no change. They are those of ideal, clean faces, and can be many times the measured ones, above all on diamond, SiC and nitrides. Our DFT code often warns that a k-mesh, which is shifted off Γ, lacks the crystal's symmetry. For 107 bulk crystals with that warning, the HSE06 gaps were within 0.1 eV of VASP's. Its effect on the slabs is untested.", "warnings": ["Nothing tests how far the two crystals would react in time, or whether this interface could be grown. Other faces, endings or oxygen contents can give very different values."], "caution": "Some of these results are doubtful; see the notes after them.", "substrate": {"formula": "Ba2HfS4", "space_group": "I4/mmm", "lattice_lengths_A": [4.922, 4.922, 15.737], "face": "(001)", "cells_in_the_ending": 1, "outer_planes_before_relaxing": "S, Ba at 0.3 Å, HfS₂ at 2.6 Å", "on_the_relaxed_bare_face": "each element's outermost atom lies at a depth of 0.0 Å for S, 0.4 Å for Ba and 2.5 Å for Hf", "hse06_gap_eV": 1.62, "r2scan_rvv10_gap_without_spin_orbit_coupling_eV": 1.15, "spin_orbit_coupling_included": true, "bare_ionisation_energy_eV": 4.86, "bare_electron_affinity_eV": 3.24}, "film": {"formula": "YB4", "space_group": "P4/mbm", "lattice_lengths_A": [7.096, 7.096, 4.013], "face": "(001)", "cells_in_the_ending": 1, "outer_planes_before_relaxing": "B₂, B₁₂ at 1.2 Å, B₂ at 2.4 Å", "on_the_relaxed_bare_face": "each element's outermost atom lies at a depth of 0.0 Å for B and 3.0 Å for Y", "note": "The lattice lengths are the unstrained crystal's, and the bare levels the strained film's.", "bare_work_function_eV": 4.54}, "fit": "1 cell of YB₄(001) on 2 of Ba₂HfS₄(001), with [010] along [1-10], in 48.5 Å² and 102 atoms; the film is strained by −1.9% and −1.9% in the plane and +0.6% along its normal", "values": {"electron_barrier_eV": -0.39, "hole_barrier_eV": 2.01, "work_of_separation_J_per_m2": 1.98, "shortest_distance_across_A": 1.85, "interface_dipole_eV": 1.68}, "standard_errors": {"electron_barrier_eV": 0.39, "hole_barrier_eV": 0.39, "interface_dipole_eV": 0.39}, "definitions": {"electron_barrier_eV": "The substrate's conduction edge less the Fermi level.", "hole_barrier_eV": "The Fermi level less the substrate's valence edge.", "work_of_separation_J_per_m2": "The energy to part the interface into two relaxed slabs, with the film still strained.", "shortest_distance_across_A": "The shortest distance between an atom of the substrate and one of the film.", "interface_dipole_eV": "How far joining raises the film's levels against the substrate's, from where a common vacuum level puts them.", "standard_errors": "Rough allowances for tied endings, a field in a slab, charge in r²SCAN's bands or a semimetal's gap on the k-mesh. They aren't statistical, and leave out the method's own error."}, "search": ["the learned potential PET-MAD, with D3's dispersion, relaxed 30 placings of 3 pairs of endings, and has a work of separation of 2.32 J/m² for this one", "Ba₂HfS₄ ends, before relaxing and in one cell of its face, in S, Ba at 0.3 Å, HfS₂ at 2.6 Å", "YB₄ ends, before relaxing and in one cell of its face, in B₂, B₁₂ at 1.2 Å, B₂ at 2.4 Å"], "other_endings": ["in the same DFT with YB₄ ending in Y₄, B₂ at 0.8 Å, B₁₂ at 2.0 Å, which ranks 0.40 J/m² behind: electron barrier −0.78 eV, hole barrier 2.41 eV, dipole +0.94 eV and work of separation 1.60 J/m², with a bare work function of 3.39 eV for YB₄ and Y–S nearest across (its joined cell's furthest atom, of Y, moved 0.29 Å; less sure, for charge in r²SCAN's own bands and a negative barrier)", "in the same DFT with YB₄ ending in Y₂, B₂ at 0.8 Å, B₁₂ at 2.0 Å (the cut goes through a plane of Y₄, and leaves it partly filled, with Y₂), which ranks 0.52 J/m² behind: electron barrier −0.48 eV, hole barrier 2.11 eV, dipole +0.20 eV and work of separation 1.29 J/m², with a bare work function of 2.95 eV for YB₄ and Y–S nearest across (its joined cell's furthest atom, of S, moved 0.36 Å; less sure, for charge in r²SCAN's own bands and a negative barrier)"], "bonding": "shortest distance across 1.85 Å (B–S, the film's atom first); contacts within 1.17 times their covalent radii and 0.7 Å of both atoms' shortest: B–S 4.1 per nm² at 1.85 Å, B–Ba 12.4 per nm² at 3.05–3.36 Å", "structure": {"cell_A": [[4.922, 4.922, 0.0], [-4.922, 4.922, 0.0], [0.0, 0.0, 48.0]], "symbols": "S Ba Hf S S Ba S S Ba Hf S S Ba S S Ba Hf S S Ba S S Ba Hf S S Ba S S Ba Hf S S Ba S S Ba Hf S S Ba S Y Y Y Y B B B B B B B B B B B B B B B B Y Y Y Y B B B B B B B B B B B B B B B B Y Y Y Y B B B B B B B B B B B B B B B B", "substrate_atoms": 42, "positions_from_the_learned_potential_A": [[-0.0, 9.84, 7.16], [-2.46, 7.38, 7.58], [0.0, 9.84, 9.68], [2.46, 4.92, 9.72], [0.0, 7.38, 9.72], [-2.46, 7.38, 11.95], [4.92, 4.92, 12.27], [2.46, 2.46, 15.03], [4.92, 4.92, 15.34], [2.46, 2.46, 17.58], [-0.0, 7.38, 17.58], [2.46, 4.92, 17.58], [0.0, 0.0, 19.82], [2.46, 2.46, 20.14], [4.92, 4.92, 22.89], [2.46, 2.46, 23.21], [-4.92, 4.92, 25.36], [-2.48, 4.5, 25.59], [0.37, 2.45, 25.5], [2.37, 2.44, 28.11], [4.71, 4.9, 27.99], [-0.0, 4.92, 7.16], [-2.46, 2.46, 7.58], [0.0, 4.92, 9.68], [-2.46, 4.92, 9.72], [0.0, 2.46, 9.72], [-2.46, 2.46, 11.95], [-0.0, 4.92, 12.27], [2.46, 7.38, 15.03], [-0.0, 4.92, 15.34], [2.46, 7.38, 17.58], [-0.0, 2.46, 17.58], [-2.46, 4.92, 17.58], [0.0, 4.92, 19.82], [2.46, 7.38, 20.14], [-0.0, 4.92, 22.89], [2.46, 7.38, 23.21], [-0.0, 4.92, 25.36], [2.45, 5.29, 25.5], [-0.41, 7.36, 25.58], [2.41, 7.29, 28.12], [-0.03, 4.74, 27.99], [0.81, 2.61, 40.84], [-0.48, 7.54, 40.84], [2.63, 5.72, 40.84], [-2.29, 4.42, 40.84], [-4.75, 5.07, 40.32], [0.17, 5.07, 40.32], [-1.42, 2.61, 39.0], [1.76, 7.53, 39.0], [2.63, 3.48, 39.0], [-2.29, 6.66, 39.0], [4.04, 4.4, 39.01], [-3.7, 5.74, 39.02], [0.84, 8.94, 39.01], [-0.5, 1.2, 39.02], [0.84, 6.12, 39.02], [-0.5, 4.02, 39.01], [1.22, 4.4, 39.01], [-0.88, 5.74, 39.02], [-4.75, 5.07, 37.8], [0.17, 5.07, 37.8], [0.84, 2.61, 37.02], [-0.5, 7.53, 37.02], [2.63, 5.74, 37.02], [-2.29, 4.4, 37.02], [-4.75, 5.07, 36.19], [0.17, 5.07, 36.19], [-1.44, 2.61, 35.02], [1.78, 7.53, 35.02], [2.63, 3.46, 35.02], [-2.29, 6.68, 35.02], [4.04, 4.39, 34.99], [-3.7, 5.75, 34.99], [0.86, 8.94, 34.99], [-0.51, 1.2, 34.99], [0.85, 6.12, 34.99], [-0.51, 4.02, 34.99], [1.22, 4.39, 34.99], [-0.88, 5.75, 34.99], [-4.74, 5.07, 33.78], [0.17, 5.08, 33.78], [0.78, 2.6, 32.92], [-0.46, 7.53, 32.93], [2.63, 5.68, 32.93], [-2.29, 4.44, 32.92], [-4.75, 5.07, 32.15], [0.17, 5.07, 32.15], [-1.46, 2.6, 31.15], [1.78, 7.52, 31.14], [2.62, 3.44, 31.15], [-2.3, 6.67, 31.14], [4.03, 4.36, 30.99], [-3.71, 5.76, 30.93], [0.85, 8.93, 30.96], [-0.54, 1.19, 30.96], [0.86, 6.11, 30.93], [-0.54, 4.01, 30.99], [1.21, 4.36, 30.96], [-0.89, 5.75, 30.96], [-4.79, 5.04, 29.79], [0.14, 5.03, 29.79]], "relaxed_positions_A": [[-0.0, 9.84, 7.16], [-2.46, 7.38, 7.58], [0.0, 9.84, 9.68], [2.46, 4.92, 9.72], [0.0, 7.38, 9.72], [-2.46, 7.38, 11.95], [4.92, 4.92, 12.27], [2.46, 2.46, 15.03], [4.92, 4.92, 15.34], [2.46, 2.46, 17.58], [0.0, 7.38, 17.58], [2.46, 4.92, 17.58], [0.0, 0.0, 19.82], [2.46, 2.46, 20.14], [4.92, 4.92, 22.89], [2.46, 2.46, 23.21], [-4.92, 4.92, 25.39], [-2.48, 4.56, 25.55], [0.32, 2.45, 25.48], [2.35, 2.4, 28.18], [4.73, 4.88, 27.98], [-0.0, 4.92, 7.16], [-2.46, 2.46, 7.58], [0.0, 4.92, 9.68], [-2.46, 4.92, 9.72], [0.0, 2.46, 9.72], [-2.46, 2.46, 11.95], [0.0, 4.92, 12.27], [2.46, 7.38, 15.03], [0.0, 4.92, 15.34], [2.46, 7.38, 17.58], [0.0, 2.46, 17.58], [-2.46, 4.92, 17.58], [0.0, 4.92, 19.82], [2.46, 7.38, 20.14], [0.0, 4.92, 22.89], [2.46, 7.38, 23.21], [-0.0, 4.92, 25.39], [2.45, 5.24, 25.49], [-0.37, 7.37, 25.55], [2.38, 7.3, 28.18], [-0.07, 4.75, 27.98], [0.82, 2.62, 40.83], [-0.47, 7.54, 40.83], [2.64, 5.72, 40.83], [-2.28, 4.43, 40.83], [-4.74, 5.07, 40.32], [0.18, 5.07, 40.32], [-1.41, 2.61, 38.99], [1.77, 7.53, 39.0], [2.64, 3.48, 38.99], [-2.28, 6.67, 39.0], [4.05, 4.4, 39.01], [-3.69, 5.74, 39.01], [0.85, 8.94, 39.01], [-0.49, 1.2, 39.01], [0.85, 6.12, 39.01], [-0.49, 4.02, 39.01], [1.23, 4.4, 39.01], [-0.87, 5.74, 39.01], [-4.74, 5.07, 37.79], [0.18, 5.07, 37.79], [0.85, 2.61, 37.01], [-0.49, 7.53, 37.01], [2.64, 5.74, 37.01], [-2.28, 4.4, 37.01], [-4.74, 5.08, 36.18], [0.18, 5.07, 36.18], [-1.43, 2.61, 35.0], [1.79, 7.54, 35.01], [2.64, 3.46, 35.0], [-2.28, 6.69, 35.01], [4.05, 4.39, 34.98], [-3.68, 5.76, 34.99], [0.86, 8.94, 34.98], [-0.5, 1.21, 34.98], [0.86, 6.13, 34.99], [-0.5, 4.02, 34.98], [1.24, 4.39, 34.98], [-0.88, 5.76, 34.98], [-4.73, 5.08, 33.79], [0.18, 5.08, 33.79], [0.82, 2.61, 32.95], [-0.48, 7.53, 32.94], [2.64, 5.72, 32.95], [-2.28, 4.41, 32.94], [-4.73, 5.08, 32.14], [0.19, 5.08, 32.14], [-1.45, 2.6, 31.16], [1.78, 7.53, 31.16], [2.63, 3.44, 31.16], [-2.29, 6.68, 31.16], [4.03, 4.36, 31.0], [-3.7, 5.77, 30.93], [0.87, 8.93, 30.96], [-0.54, 1.2, 30.96], [0.87, 6.12, 30.93], [-0.53, 4.01, 30.99], [1.22, 4.35, 30.96], [-0.89, 5.76, 30.97], [-4.79, 5.04, 29.79], [0.14, 5.03, 29.79]], "largest_force_eV_per_A": 0.062}, "notes_on_the_results": {"warnings": ["The Fermi level has reached r²SCAN's own conduction band, whose carriers hold it back, so the barriers are less sure. The edges are read just behind the relaxed atoms.", "A negative barrier's size isn't reliable, since the edges were corrected after the charge had settled, and the k-mesh misses the band's extremum. It means that there is little or no barrier, and that the other is about the gap."]}, "run_times": ["structure search with the learned potential PET-MAD and D3 (102 atoms): 232 s on 16 vCPUs (Intel Xeon).", "r²SCAN+rVV10 potentials and edges of a bulk crystal in our DFT code (7 atoms): 10 s on 16 vCPUs (AMD EPYC).", "HSE06 band edges of a bulk crystal in our DFT code (7 atoms): 9 s on 16 vCPUs (AMD EPYC).", "r²SCAN+rVV10 relaxation of a slab in our DFT code, 5 runs (42 to 102 atoms): 25 to 251 s each on 16 vCPUs (AMD EPYC).", "r²SCAN+rVV10 single point of a slab in our DFT code, 5 runs (42 to 102 atoms): 34 to 425 s each on 16 vCPUs (AMD EPYC).", "r²SCAN+rVV10 relaxation of a slab in our DFT code, 2 runs (60 atoms): 75 s each on 16 vCPUs (AMD EPYC).", "r²SCAN+rVV10 single point of a slab in our DFT code, 2 runs (60 atoms): 101 to 109 s each on 16 vCPUs (AMD EPYC)."]}